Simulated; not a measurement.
{"series": "Local modes of an interstitial H paired with another defect, in rhombohedral LaAlO₃", "what_changes": "the partner, with the pair's charge", "about": "These values are gathered from the members' own records, and the series may have further members that aren't given here. A pair of members is compared in the methods that have both. The methods disagree on it if two put it in opposite orders, each by more than any stated margin, and it's otherwise too close to tell if one is within that margin. Signs are counted likewise. A percentage is null where the mean size is within the margin. Agreement between methods doesn't show that they're right.", "quantities": [{"quantity": "the harmonic wavenumber of the highest local vibrational mode of the defect's light atoms and their neighbours, in cm⁻¹", "methods_and_checks": ["Plane-wave PAW DFT in VASP, by finite displacements, in cells of 64 to 224 sites. Each method relaxes the defect itself, on one fixed lattice. A mode counts as local only outside the host's phonon bands, so a defect with none may still vibrate faster than one whose mode lies in a gap between them. Another method's value is for the mode that is highest in r²SCAN, though it may not be that method's own highest. It's r²SCAN's value times their ratio, which may be from a smaller cell or fewer k-points. A small v is a vacancy. For modes of H, r²SCAN passed a check against 43 measured lines, mostly stretches, in Si, Ge, III–V and II–VI compounds and oxides. Taking the anharmonic fundamental where one is given, it was 3.3% off on average and 12% at worst, and its changes between defects in one host were 15% off, with the right sign in all 61 that were over 3%. Ten of those stretches have only a harmonic value, which was 5% too high on average. With the same anharmonic shifts, HSE06 was about 4% off (mostly too high), PBEsol 6% (mostly too low) and RPBE 3%."], "members": [{"member": "v_Al–H_i(-2)", "note": "In r²SCAN it lies 355% above the host's phonon bands. The light atom with the largest share is H (94%), which is nearest to O at 0.98 Å and La at 2.77 Å. Its structure changed much as it was relaxed.", "r²SCAN": 3488.0, "HSE06": 3550.0, "PBEsol": 3277.0, "RPBE": 3403.0}, {"member": "v_La–H_i(-2)", "note": "In r²SCAN it lies 379% above the host's phonon bands. The light atom with the largest share is H (94%), which is nearest to O at 0.97 Å.", "r²SCAN": 3674.0, "HSE06": 3754.0, "PBEsol": 3568.0, "RPBE": 3632.0}, {"member": "v_O–H_i(+1)", "note": "In r²SCAN it lies 54% above the host's phonon bands. The light atom with the largest share is H (94%), which is nearest to Al at 1.99 Å and Al at 1.99 Å. The H is substitutional.", "r²SCAN": 1177.0, "HSE06": 1167.0, "PBEsol": 1164.0, "RPBE": 1196.0}, {"member": "H_i–H_i(+2)", "note": "In r²SCAN it lies 348% above the host's phonon bands. The light atom with the largest share is H (50%), which is nearest to O at 0.98 Å and La at 2.42 Å.", "r²SCAN": 3432.0, "HSE06": 3492.0, "PBEsol": 3155.0, "RPBE": 3288.0}, {"member": "H_i–H_i(0)", "note": "In r²SCAN it lies 416% above the host's phonon bands. The light atom with the largest share is H (50%), which is nearest to H at 0.75 Å and La at 2.17 Å.", "r²SCAN": 3955.0, "HSE06": 4027.0, "PBEsol": 3682.0, "RPBE": 3872.0}, {"member": "N_O–H_i(0)", "note": "In r²SCAN it lies 366% above the host's phonon bands. The light atom with the largest share is H (94%), which is nearest to N at 1.00 Å and La at 2.31 Å.", "r²SCAN": 3575.0, "HSE06": 3599.0, "PBEsol": 3384.0, "RPBE": 3457.0}, {"member": "F_O–H_i(0)", "note": "In r²SCAN it lies 91% above the host's phonon bands. The light atom with the largest share is H (98%), which is nearest to Al at 1.80 Å and F at 1.91 Å.", "r²SCAN": 1460.0, "HSE06": 1477.0, "PBEsol": 1435.0, "RPBE": 1461.0}, {"member": "Mg_Al–H_i(-2)", "note": "In r²SCAN it lies 141% above the host's phonon bands. The light atom with the largest share is H (99%), which is nearest to La at 2.00 Å and La at 2.00 Å. It's sensitive to the cell's size.", "r²SCAN": 1846.0, "PBEsol": 1789.0, "RPBE": 1822.0}, {"member": "Mg_Al–H_i(0)", "note": "In r²SCAN it lies 311% above the host's phonon bands. The light atom with the largest share is H (93%), which is nearest to O at 0.99 Å and Mg at 1.89 Å. It's sensitive to the cell's size.", "r²SCAN": 3150.0, "PBEsol": 2845.0, "RPBE": 3053.0}, {"member": "Si_Al–H_i(0)", "note": "In r²SCAN it lies 105% above the host's phonon bands. The light atom with the largest share is H (99%), which is nearest to Al at 1.84 Å and O at 1.99 Å. It's sensitive to the cell's size.", "r²SCAN": 1569.0, "PBEsol": 1554.0, "RPBE": 1571.0}, {"member": "Ca_La–H_i(0)", "note": "In r²SCAN it lies 319% above the host's phonon bands. The light atom with the largest share is H (94%), which is nearest to O at 0.99 Å and Ca at 2.26 Å.", "r²SCAN": 3212.0, "HSE06": 3311.0, "PBEsol": 2971.0, "RPBE": 3174.0}, {"member": "Sr_La–H_i(0)", "note": "In r²SCAN it lies 327% above the host's phonon bands. The light atom with the largest share is H (94%), which is nearest to O at 0.98 Å and Sr at 2.27 Å.", "r²SCAN": 3270.0, "HSE06": 3382.0, "PBEsol": 2968.0, "RPBE": 3175.0}, {"member": "Hf_Al–H_i(+1)", "note": "In r²SCAN it lies 47% above the host's phonon bands. The light atom with the largest share is H (97%), which is nearest to O at 1.54 Å and Hf at 2.06 Å. It's sensitive to the cell's size.", "r²SCAN": 1124.0, "PBEsol": 1126.0, "RPBE": 1135.0}, {"member": "Hf_Al–H_i(0)", "note": "In r²SCAN it lies 113% above the host's phonon bands. The light atom with the largest share is H (98%), which is nearest to Hf at 1.89 Å and O at 2.05 Å.", "r²SCAN": 1633.0, "HSE06": 1646.0, "PBEsol": 1595.0, "RPBE": 1604.0}], "agreement": {"margin": 10.0, "all methods": {"on_each_member's_sign": {"agree": 14, "disagree": 0}, "on_each_pair's_order": {"agree": 90, "disagree": 0, "too_close_to_tell": 1}}, "PBEsol against r²SCAN": {"on_each_member's_sign": {"agree": 14, "disagree": 0}, "on_each_pair's_order": {"agree": 90, "disagree": 0, "too_close_to_tell": 1}, "mean_difference": -147.0, "mean_absolute_difference_as_percent_of_the_mean_size": 5.6, "mean_absolute_difference_in_changes_between_members_as_percent_of_their_mean_size": 11.7}, "RPBE against r²SCAN": {"on_each_member's_sign": {"agree": 14, "disagree": 0}, "on_each_pair's_order": {"agree": 90, "disagree": 0, "too_close_to_tell": 1}, "mean_difference": -51.6, "mean_absolute_difference_as_percent_of_the_mean_size": 2.2, "mean_absolute_difference_in_changes_between_members_as_percent_of_their_mean_size": 5.1}, "HSE06 against r²SCAN": {"on_each_member's_sign": {"agree": 10, "disagree": 0}, "on_each_pair's_order": {"agree": 45, "disagree": 0}, "mean_difference": 52.9, "mean_absolute_difference_as_percent_of_the_mean_size": 1.9, "mean_absolute_difference_in_changes_between_members_as_percent_of_their_mean_size": 4.2}}}]}